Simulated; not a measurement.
{"formula": "PdSb2F12", "space_group": "P-1", "property": "Bader charges", "method": {"name": "r²SCAN+rVV10, with Bader's analysis of the density", "program": "our DFT code", "known_error": "In our tests on over 100 crystals, our DFT code's and VASP's mean charges of an element differed by 0.01 e in the median, and by about 0.3 e at most, in perchlorates, where our DFT code's match a calculation with all the electrons."}, "notes": ["A Bader charge is not an oxidation state: in a salt it's usually smaller, and in an alloy it also counts how the atoms share the space.", "Our own script averages the atoms' charges, and gives any maximum of the density on a bond between two like atoms of a non-metal or metalloid to those atoms.", "The values leave out spin–orbit coupling."], "caution": "The crystal's structure or ground state is in some doubt; see the notes after the results.", "structure": {"cell": {"a": 5.03, "b": 5.218, "c": 8.489, "alpha": 77.72, "beta": 87.86, "gamma": 70.39}, "sites": [["Pd", "1a", 0, 0, 0], ["Sb", "2i", 0.2307, 0.5333, 0.7255], ["F", "2i", 0.1476, 0.249, 0.2703], ["F", "2i", 0.1584, 0.2784, 0.6251], ["F", "2i", 0.1769, 0.295, 0.9353], ["F", "2i", 0.2924, 0.7576, 0.8764], ["F", "2i", 0.3139, 0.7619, 0.5463], ["F", "2i", 0.3881, 0.6767, 0.2255]], "relaxed_in": "r²SCAN+rVV10", "starting_structure": "a guess, made by putting other elements into another crystal's structure, and relaxing or resizing it with learned potentials"}, "values": {"mean_charges_e": {"Pd": 1.28, "Sb": 3.38, "F": -0.67}, "mean_basin_volumes_Å3": {"Pd": 15.5, "Sb": 8.4, "F": 14.4}}, "ground_state": {"method": "r²SCAN+rVV10", "program": "our DFT code", "energy_above_hull_meV_per_atom": 49, "magnetic_order": "none"}, "notes_on_the_results": {"notes": ["The remaining notes are on the crystal's structure and ground state.", "The crystal lies 49 meV per atom above another structure of this formula, one from our own calculations in space group R-3.", "In our tests on compounds of Rh, Ir, Pd, Pt or Au with oxygen or a halogen, so narrow a gap in r²SCAN+rVV10 was typically 45 to 65% narrower than HSE06's, which may itself be too wide."]}, "run_times": {"this_property": ["Our DFT code, r²SCAN+rVV10 single point with Bader charges (15 atoms, 192 k-points): 19 s on 16 vCPUs (AMD EPYC)."]}}